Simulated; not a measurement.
{"formula": "CrNp8S17", "space_group": "C2/m", "property": "plasma frequency and Fermi velocity", "method": {"name": "r²SCAN", "program": "The DFT code and BoltzTraP2 26.3.1", "known_error": "In our tests on 28 metals, its plasma frequencies missed the measured ones by 13% in the median and were mostly too high, most of all in the magnets Fe and FeSn, at 1.7 and 2.6 times the measured."}, "notes": ["BoltzTraP2 interpolated the bands from 846 irreducible k-points. The sums over the Fermi surface are at 300 K, without spin–orbit coupling. The plasma frequency is Drude's, unscreened. All electrons are taken to have one mean free path λ, which isn't calculated. Correlations that make electrons heavier are left out.", "In reality an actinide's 5f bands are much changed by spin–orbit coupling and by correlation, which are left out, so these figures are only a rough guide wherever those bands reach the Fermi level.", "These are the figures of the magnetic order that is given, and can change much with that order.", "The remaining notes are on the crystal's structure and ground state.", "A partly filled 5f shell has several states in r²SCAN, and a calculation can end in one that is up to 0.1 eV per atom above the lowest, with another gap and another ranking of the magnetic orders.", "The ground state's moments on neptunium are the spins alone, without the orbital moments that spin–orbit coupling brings. The real moments on neptunium, and their order, may be quite different, or they may vanish.", "r²SCAN puts the filled 5f levels of neptunium too high and the empty ones too low, which can close a gap, and then makes its magnetic order unreliable.", "r²SCAN can give a metal moments that are too large, or that the real one lacks, and can choose the wrong order."], "caution": "Some of these results are doubtful; see the notes after them.", "structure": {"cell": {"a": 13.305, "b": 8.459, "c": 10.419, "beta": 101.45}, "sites": [["Cr", "2a", 0, 0, 0], ["Np", "4i", 0.2105, 0, 0.4563], ["Np", "4i", 0.3201, 0, 0.975], ["Np", "8j", 0.0587, 0.2435, 0.7066], ["S", "2c", 0, 0, 0.5], ["S", "4i", 0.0579, 0, 0.2273], ["S", "4i", 0.2099, 0, 0.7192], ["S", "4i", 0.3047, 0, 0.245], ["S", "4i", 0.4781, 0, 0.8279], ["S", "8j", 0.1276, 0.3011, 0.4679], ["S", "8j", 0.1315, 0.1873, 0.9696]], "relaxed_in": "r²SCAN", "starting_structure": "a guess, made by putting other elements into another crystal's structure, and relaxing or resizing it with learned potentials"}, "values": {"plasma_frequency_eV": 0.21, "rms_fermi_velocity_1e5_m_per_s": 0.86, "resistivity_times_mean_free_path_1e-16_ohm_m2": null, "lowest_plasma_frequency_eV": 0.12, "highest_plasma_frequency_eV": 0.29, "resistivity_times_mean_free_path_along_best_axis_1e-16_ohm_m2": 582, "resistivity_times_mean_free_path_along_worst_axis_1e-16_ohm_m2": null, "spin_polarisation_of_current_percent": 100}, "ground_state": {"method": "r²SCAN", "program": "dft", "energy_above_hull_meV_per_atom": 2, "magnetic_order": "ferromagnetic", "kind_of_order_is_decided_in_this_method": false}, "notes_on_the_results": {"notes": ["The plasma frequency is 0.29 eV normal to the bc plane, 0.19 along c and 0.12 along b, with a root mean square of 0.21.", "The resistivity times λ is 582 × 10⁻¹⁶ Ω m² at 13° from the normal to the bc plane, 1300 at 13° from c and 2800 along b, with a harmonic mean of 1100. A product of over 999 isn't given as a value, since it is only rough, and the k-mesh's noise can make it far too low.", "The mean plasma frequency is 0.21 eV for the majority spin and 0.00 eV for the minority spin, which add in squares. In these sums the two spins have 0.05 and 0.00 states per eV and atom. With one relaxation time, the current's spin polarisation is 100%, in favour of the majority spin.", "A plasma frequency under 0.2 eV may be mostly the k-mesh's noise.", "In this method it has few carriers, whose number rests on a slight overlap of the bands, so these figures are only rough.", "The remaining notes are on the crystal's structure and ground state.", "The magnetic order is undecided, since the lowest states are too close to rank with confidence.", "The ground state's bands, in r²SCAN, touch or overlap only slightly, and that functional can close a real gap.", "Spin–orbit coupling takes the ground state's density of states at the Fermi level from 0.11 to 0.00 per eV per atom."]}, "run_times": {"this_property": ["r²SCAN single point with band energies, with its SCF unconverged, 44 runs (26 atoms, 180 k-points, spin-polarised): from 5.0 min (bands at 160 k-points) to 40 min (bands at 144 k-points) on 16 vCPUs, summing to 12 h.", "r²SCAN single point with band energies, 22 runs (26 atoms, 180 k-points, spin-polarised): from 8.2 min (bands at 211 k-points) to 26 min (bands at 115 k-points) on 32 vCPUs, summing to 5.2 h.", "r²SCAN single point with band energies, 8 runs (26 atoms, 180 k-points, spin-polarised): from 6.0 min (bands at 211 k-points) to 16 min (bands at 212 k-points) on 16 vCPUs, summing to 97 min.", "BoltzTraP2, band interpolation and Boltzmann transport, 4 runs (26 atoms, 15 bands): from 2 s (43 irreducible k-points) to 5 s (846 irreducible k-points) on 4 vCPUs, summing to 14 s.", "Together these used 384 vCPU-hours."]}}